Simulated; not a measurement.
{"material": "amorphous Ge₂₅Si₈Te₄₀.₉Se₂₆.₁", "family": "chalcogenide glasses", "design": {"Ge": 25, "As": 0, "Sb": 0, "Si": 8, "Ga": 0, "chalcogens": {"Te": 61, "Se": 39}}, "nominal_atomic_percent": {"Ge": 25, "Si": 8, "Te": 40.87, "Se": 26.13}, "method": "One small cell of this glass, which a learned potential quenched from the melt. r²SCAN-D3 in the DFT code relaxed the atoms without spin, in a cell whose volume the potential had set, and HSE06 was run on the result. A gap lies between a cell's highest filled and lowest empty levels at Γ. The gap without tail states leaves about four orbitals per hundred atoms out of each band. The formation energy is from the elements' crystals, with no correction. The quench is many orders of magnitude faster than any real melt's, and the glass has no hydrogen or pores, so a deposited film may be denser or lighter. This composition may crystallise or unmix when it is really melted. In tests r²SCAN-D3 lowered the potential's resting cells by 20 to 75 meV/atom, so the potential's structures are approximate.", "check_against_measurements": "None of these values has been checked against measurements.", "atoms_in_the_cell": {"Ge": 20, "Se": 21, "Si": 6, "Te": 33}, "shows_crystalline_order": false, "formation_energy_ev_per_atom": -0.073, "r2scan_gap_ev": 0.751, "r2scan_gap_without_tail_states_ev": 1.153, "hse06_gap_ev": 1.096, "hse06_gap_without_tail_states_ev": 1.538, "relaxation": {"converged": true, "steps": 29, "energy_change_ev": -2.615, "largest_force_left_ev_per_angstrom": 0.043}, "structure_from_the_learned_potential": {"cubic_cell_side_angstrom": 13.883, "positions_angstrom": {"Ge": [[12.297, 1.515, 8.295], [2.586, 9.967, 12.826], [4.905, 5.679, 7.077], [3.743, 2.434, 12.757], [2.758, 9.824, 5.279], [0.275, 6.619, 7.043], [2.534, 1.952, 2.47], [10.402, 0.906, 0.571], [13.275, 7.06, 12.648], [7.251, 10.518, 6.563], [3.707, 2.442, 5.548], [4.196, 12.186, 1.62], [5.667, 8.959, 1.395], [7.739, 6.887, 4.936], [11.588, 12.799, 11.147], [7.939, 11.988, 0.409], [1.404, 13.598, 12.877], [0.391, 8.843, 1.347], [4.189, 13.771, 4.979], [2.442, 10.11, 8.926]], "Se": [[6.728, 0.981, 9.58], [6.807, 11.222, 8.893], [3.675, 13.386, 8.667], [1.787, 2.383, 7.001], [12.763, 0.101, 6.41], [0.827, 11.119, 5.826], [6.455, 13.599, 6.036], [2.995, 3.89, 3.739], [1.914, 12.035, 0.956], [5.515, 3.4, 6.818], [2.621, 5.656, 8.163], [5.638, 11.128, 13.78], [0.01, 9.434, 12.71], [1.054, 0.459, 3.669], [4.397, 0.119, 12.396], [3.629, 8.586, 10.589], [0.403, 8.401, 8.953], [12.728, 5.223, 8.573], [0.221, 1.232, 9.86], [3.916, 9.165, 7.194], [3.607, 2.992, 10.434]], "Si": [[13.589, 9.476, 4.694], [2.054, 7.095, 9.873], [5.929, 13.202, 8.229], [11.873, 3.66, 7.207], [0.28, 1.64, 5.471], [4.553, 0.923, 10.239]], "Te": [[6.471, 6.73, 8.9], [5.618, 5.616, 12.085], [10.924, 6.79, 11.588], [0.058, 12.57, 9.993], [8.982, 4.622, 4.544], [9.334, 3.795, 7.16], [10.086, 0.345, 3.1], [7.265, 7.593, 13.129], [12.407, 13.29, 13.619], [12.495, 10.414, 2.666], [4.948, 0.752, 2.345], [9.67, 11.769, 6.251], [1.305, 5.553, 11.695], [11.314, 10.324, 7.848], [8.482, 6.211, 1.397], [4.712, 10.774, 3.782], [12.809, 3.7, 4.842], [10.248, 10.551, 11.092], [8.305, 0.352, 13.03], [12.983, 6.513, 1.267], [8.061, 12.366, 3.003], [1.405, 2.406, 0.114], [3.26, 7.95, 0.599], [8.404, 7.905, 7.311], [5.146, 6.774, 4.701], [11.756, 8.237, 5.938], [11.084, 4.041, 11.771], [10.267, 0.671, 9.697], [1.549, 7.775, 4.152], [10.99, 3.463, 0.573], [5.429, 3.807, 0.278], [8.643, 8.458, 3.032], [9.759, 10.131, 13.793]]}}, "structure_relaxed_by_dft": {"cubic_cell_side_angstrom": 13.883, "positions_angstrom": {"Ge": [[12.101, 1.697, 8.339], [3.028, 9.812, 12.393], [5.023, 5.695, 7.169], [3.571, 2.66, 12.817], [2.554, 9.938, 5.062], [13.594, 6.321, 6.82], [2.371, 1.958, 2.654], [10.347, 1.052, 0.631], [13.84, 7.09, 12.645], [7.145, 10.351, 6.657], [3.569, 2.411, 5.677], [3.886, 12.221, 1.75], [6.014, 9.135, 0.997], [7.902, 6.908, 5.089], [11.654, 12.886, 10.992], [7.753, 12.114, 0.492], [1.098, 13.682, 13.13], [1.134, 8.91, 1.341], [3.958, 13.73, 5.295], [1.888, 10.32, 8.587]], "Se": [[6.624, 0.872, 9.755], [6.73, 11.135, 9.0], [3.587, 13.416, 8.757], [1.645, 2.475, 7.122], [12.651, 0.184, 6.583], [0.472, 11.034, 5.351], [6.315, 13.592, 6.165], [2.965, 3.907, 3.823], [1.6, 12.213, 1.254], [5.365, 3.344, 6.96], [2.752, 5.739, 7.82], [5.414, 11.528, 13.865], [0.536, 9.419, 12.601], [0.775, 0.583, 3.778], [4.061, 0.318, 12.509], [3.504, 8.91, 10.066], [0.262, 8.269, 8.622], [11.757, 5.48, 8.44], [13.856, 1.699, 10.044], [3.736, 9.848, 7.049], [3.726, 3.15, 10.482]], "Si": [[13.408, 9.182, 4.281], [2.087, 7.203, 9.452], [5.867, 13.09, 8.336], [11.364, 3.687, 7.169], [0.099, 1.781, 5.623], [4.444, 0.978, 10.311]], "Te": [[6.701, 6.445, 9.008], [7.582, 3.844, 13.504], [11.306, 6.988, 12.011], [0.153, 13.053, 9.931], [8.956, 4.621, 4.39], [8.918, 3.212, 6.805], [10.05, 0.483, 3.178], [7.939, 6.698, 13.669], [12.086, 13.114, 13.64], [12.541, 9.89, 2.088], [4.74, 0.65, 2.704], [9.608, 11.509, 6.289], [1.429, 5.549, 11.173], [11.421, 10.296, 7.944], [9.822, 6.722, 1.844], [4.629, 10.504, 3.52], [12.539, 3.728, 4.886], [10.654, 10.54, 10.571], [8.137, 0.565, 13.2], [0.426, 6.242, 1.131], [7.87, 12.66, 3.062], [1.227, 2.531, 0.3], [4.18, 7.731, 13.538], [8.473, 7.927, 7.514], [5.318, 6.915, 4.907], [11.746, 7.806, 5.497], [11.441, 4.284, 11.745], [10.167, 0.791, 9.791], [1.625, 7.659, 4.253], [11.341, 3.483, 0.599], [5.058, 3.888, 0.635], [8.705, 8.702, 3.386], [8.492, 9.854, 13.383]]}}, "run_times": ["a learned potential's quench at 0.5 K/ps in LAMMPS, 4 melts to a run, 4 runs (399 to 401 atoms): 7,907 to 8,002 s each on 4 vCPUs (AMD EPYC).", "a learned potential's quench of 6 small cells in LAMMPS (80 atoms): 284 s on 4 vCPUs (AMD EPYC).", "r²SCAN-D3 relaxation, 6 runs (79 to 81 atoms): 139 to 500 s each on 16 vCPUs (AMD EPYC).", "r²SCAN-D3 single point, 6 runs (79 to 81 atoms): 10 to 16 s each on 16 vCPUs (AMD EPYC, Intel Xeon).", "HSE06 single point, 6 runs (79 to 81 atoms): 30 to 72 s each on 16 vCPUs (AMD EPYC, Intel Xeon)."]}